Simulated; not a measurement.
{"formula": "Ag2HP3O9", "space_group": "P-1", "property": "orbital make-up of the electronic states", "method": {"name": "r²SCAN, with Löwdin's projections of the states", "program": "our DFT code", "known_error": "In our tests on 61 crystals, our DFT code and VASP agreed within 0.05 eV on a centre and 1 point on a share nine times in ten, but another choice of orbitals often changes a share by 10 to 60% of itself, and typically moves a centre by 0.1 eV, or by 0.3 for an early metal's d and 0.7 for a metal's p."}, "notes": ["Our DFT code projects the states on free atoms' orbitals, made orthogonal by Löwdin's method, and our own script averages over energy, so counts and shares are approximate.", "A shell's centre is the mean energy of the middle 80% of its filled states, over all its element's atoms, and its marks are the means around their 10% and 90% points. Its count includes its share of the bonds, so a formally empty shell has one too.", "Energies are from the valence-band top, and states are counted down to −12 eV. A shell may have gaps between its marks, so its centre is a mean and needn't be a level. Weight in a distant band can pull a mark far out, and the centre too.", "The shares of the highest filled and the lowest empty state are means over any states that are degenerate with them. Those within 0.3 eV can differ, since a flatter band nearby can outweigh that state.", "The remaining notes are on the crystal's structure and ground state.", "r²SCAN puts Cu's and Ag's filled d levels too high, so such a compound's gap is typically 0.8 to 1.5 eV too narrow, and can close."], "caution": "Some of these results are doubtful; see the notes after them.", "values": {"filled_shells": {"Ag 4d": {"electrons_per_atom": 9.9, "centre_eV": -1.2, "lower_mark_eV": -3.0, "upper_mark_eV": -0.3}, "H 1s": {"electrons_per_atom": 0.4, "centre_eV": -8.81, "lower_mark_eV": -9.9, "upper_mark_eV": -5.9}, "P 3p": {"electrons_per_atom": 1.1, "centre_eV": -6.8, "lower_mark_eV": -10.4, "upper_mark_eV": -2.9}, "O 2p": {"electrons_per_atom": 4.9, "centre_eV": -4.34, "lower_mark_eV": -8.1, "upper_mark_eV": -1.8}}, "shares_within_0.3_eV_of_the_valence_band_top_percent": {"Ag 4d": 69, "O 2p": 27, "P 3p": 1, "the rest": 3}, "shares_within_0.3_eV_of_the_conduction_band_bottom_percent": {"O 2p": 7, "Ag 4d": 4, "P 3p": 1, "the rest": 88}, "shares_of_the_highest_filled_state_percent": {"Ag 4d": 63, "O 2p": 34, "the rest": 2}, "shares_of_the_lowest_empty_state_percent": {"O 2p": 5, "Ag 4d": 4, "P 3p": 1, "the rest": 90}}, "structure": {"cell": {"a": 6.727, "b": 7.313, "c": 7.587, "alpha": 88.92, "beta": 101.54, "gamma": 88.13}, "sites": [["Ag", "2i", 0.0605, 0.1198, 0.3673], ["Ag", "2i", 0.3952, 0.8681, 0.6107], ["H", "2i", 0.2958, 0.4434, 0.2641], ["P", "2i", 0.0381, 0.6347, 0.2467], ["P", "2i", 0.2718, 0.8782, 0.058], ["P", "2i", 0.3971, 0.3578, 0.7361], ["O", "2i", 0.0949, 0.7288, 0.4197], ["O", "2i", 0.0874, 0.7478, 0.0824], ["O", "2i", 0.138, 0.4426, 0.2415], ["O", "2i", 0.1943, 0.3993, 0.8147], ["O", "2i", 0.228, 0.9375, 0.8656], ["O", "2i", 0.2991, 0.0155, 0.2027], ["O", "2i", 0.3574, 0.2276, 0.5859], ["O", "2i", 0.4638, 0.7369, 0.0874], ["O", "2i", 0.4834, 0.539, 0.7074]], "relaxed_in": "r²SCAN", "starting_structure": "a guess, made by putting other elements into another crystal's structure, and relaxing or resizing it with learned potentials"}, "ground_state": {"method": "r²SCAN", "program": "our DFT code", "energy_above_hull_meV_per_atom": 7, "magnetic_order": "none"}, "notes_on_the_results": {"notes": ["What a shell has below the lowest energy that is counted, as in the 2s bands of N, O and F, is left out, so its count can be short. That limit may run through a band here, so the marks and centres of P 3p may depend on it.", "The rest of the states lies in shells that aren't named, such as most elements' outer s, or in no orbital, as between the atoms. At the conduction-band bottom it is so large that the named shells are a poor description. Most metals' empty p shells aren't projected on, so their neighbours' counts and shares take in part of that weight.", "The remaining notes are on the crystal's structure and ground state.", "The crystal's relaxation moved far from the starting structure."]}, "run_times": {"this_property": ["Our DFT code, r²SCAN single point with density of states (30 atoms, 4×4×4 k-mesh, 576-point k-mesh for the density of states): 2.5 min on 16 vCPUs (Intel Xeon)."]}}